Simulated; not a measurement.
{"material": "P-1 HfZrO₄(001) [baddeleyite (001)] on I4/mmm Ca₂ZnN₂(001)", "family": "junctions of semiconductors and insulators", "design": {"substrate": "Ca2ZnN2", "film": "HfZrO4", "fit": 1}, "method": "One abrupt interface between two stoichiometric slabs in vacuum, at 0 K, with the film strained to the substrate. Indices are on the axes of each space group's standard setting. Each crystal was relaxed beforehand in r²SCAN+rVV10 in VASP. The learned potential PET-MAD ranked its faces and endings, and with D3 chose the arrangement, and but for magnetic metals and some other magnets set the film's thinning and inner displacements and each slab's far face, which DFT holds as they are. r²SCAN+rVV10 in our DFT code (PAW, 480 eV, dipole correction) relaxed up to 6 Å on each side of the interface, and the same atoms of each slab alone, for up to three pairs of endings. The values are those of the pair with the highest work of separation less the cost of its two cuts, which is the potential's less what the bare slabs gain in DFT. Band edges are those of the unstrained bulk crystals in HSE06, plus any spin–orbit shift from r²SCAN in VASP, lined up by the atoms' potentials in each slab's middle, and followed to the interface along any field there.", "check_against_measurements": {"summary": "The valence offsets were compared with published measurements on 103 pairs, whatever face was measured, and the conduction offsets on 40, many of them derived from measured gaps. They were 0.91 and 0.93 eV off (root mean square). Half of the valence offsets were within 0.38 eV, but 19 missed by over 1 eV, and the worst by 3.9 eV. Sorted afterwards, those with a face that is said to be made neutral by a partly filled plane, or with a warning of a field, did no better than predicting no change, and those with a gap of over 6 eV were about 1.2 eV off. The work and the dipole are unchecked. About a fifth of the library was added after this comparison: most of its magnets, ordered alloys and semimetals, every crystal of over 24 atoms, and those with Pr, Nd or a noble gas.", "properties": {"valence offset": {"bar": "missed, with a mean error in a change of 0.92 eV, against a bar of 0.35 and 1.76 for predicting no change", "least_change_taken_as_resolved": "0.95 eV"}, "conduction offset": {"bar": "missed, with a mean error in a change of 0.70 eV, against a bar of 0.35 and 1.42 for predicting no change", "least_change_taken_as_resolved": "0.95 eV"}}}, "known_limit": "Our DFT code often warns that a k-mesh, which is shifted off Γ, lacks the crystal's symmetry. For 107 bulk crystals with that warning, the HSE06 gaps were within 0.1 eV of VASP's. Its effect on the slabs is untested.", "warnings": ["HfZrO₄ is a small ordered cell, which stands for a crystal whose mixed atoms are usually disordered. Its gap and band edges may differ from a random one's by a few tenths of an eV.", "Nothing tests how far the two crystals would react in time, or whether this interface could be grown. Other faces, endings or oxygen contents can give very different values."], "caution": "Some of these results are doubtful; see the notes after them.", "substrate": {"formula": "Ca2ZnN2", "space_group": "I4/mmm", "lattice_lengths_A": [3.563, 3.563, 12.53], "face": "(001)", "cells_in_the_ending": 1, "outer_planes_before_relaxing": "CaN, Zn at 2.0 Å", "on_the_relaxed_bare_face": "each element's outermost atom lies at a depth of 0.0 Å for Ca, 0.2 Å for N and 2.0 Å for Zn", "hse06_gap_eV": 1.6, "r2scan_rvv10_gap_without_spin_orbit_coupling_eV": 0.94, "spin_orbit_coupling_included": true, "bare_ionisation_energy_eV": 2.53, "bare_electron_affinity_eV": 0.93}, "film": {"formula": "HfZrO4", "space_group": "P-1", "lattice_lengths_A": [5.118, 5.194, 5.295], "face": "(001)", "cells_in_the_ending": 1, "outer_planes_before_relaxing": "O, ZrO at 0.8 Å, HfO at 1.6 Å, O₂ at 2.5 Å (the cut goes through a plane of O₂, and leaves it partly filled, with O)", "on_the_relaxed_bare_face": "each element's outermost atom lies at a depth of 0.0 Å for O, 0.9 Å for Zr and 1.2 Å for Hf", "note": "The lattice lengths are the unstrained crystal's, and the bare levels the strained film's.", "hse06_gap_eV": 5.37, "r2scan_rvv10_gap_without_spin_orbit_coupling_eV": 4.29, "spin_orbit_coupling_included": true, "bare_ionisation_energy_eV": 8.34, "bare_electron_affinity_eV": 2.97}, "fit": "1 cell of HfZrO₄(001) on 2 of Ca₂ZnN₂(001), with [010] along [1-10], in 25.4 Å² and 88 atoms; the film is strained by −1.5% and −3.0% in the plane and +2.1% along its normal", "values": {"valence_offset_eV": -2.76, "conduction_offset_eV": 1.01, "work_of_separation_J_per_m2": 1.73, "shortest_distance_across_A": 2.22, "interface_dipole_eV": 3.05, "alignment": "straddling (type I), with the lower conduction edge in Ca₂ZnN₂ and the higher valence edge in Ca₂ZnN₂"}, "standard_errors": {}, "definitions": {"valence_offset_eV": "The film's valence edge less the substrate's.", "conduction_offset_eV": "The film's conduction edge less the substrate's.", "work_of_separation_J_per_m2": "The energy to part the interface into two relaxed slabs, with the film still strained.", "shortest_distance_across_A": "The shortest distance between an atom of the substrate and one of the film.", "interface_dipole_eV": "How far joining raises the film's levels against the substrate's, from where a common vacuum level puts them."}, "search": ["the learned potential PET-MAD, with D3's dispersion, relaxed 32 placings of 2 pairs of endings, and has a work of separation of 1.69 J/m² for this one", "Ca₂ZnN₂ ends, before relaxing and in one cell of its face, in CaN, Zn at 2.0 Å", "HfZrO₄ ends, before relaxing and in one cell of its face, in O, ZrO at 0.8 Å, HfO at 1.6 Å, O₂ at 2.5 Å (the cut goes through a plane of O₂, and leaves it partly filled, with O)", "HfZrO₄'s indices are on its ordered cell's axes, and its (001) is the (001) face of its parent baddeleyite"], "other_endings": ["in the same DFT with HfZrO₄ ending in O, HfO at 0.8 Å, ZrO at 1.5 Å, O₂ at 2.5 Å (the cut goes through a plane of O₂, and leaves it partly filled, with O), which ranks 0.09 J/m² behind: valence offset −2.79 eV, conduction offset +0.98 eV, dipole +3.11 eV and work of separation 1.68 J/m², with a bare ionisation energy of 8.43 eV for HfZrO₄ and O–Ca nearest across (its joined cell's furthest atom, of O, moved 0.68 Å)"], "bonding": "shortest distance across 2.22 Å (O–Ca, the film's atom first); contacts within 1.17 times their covalent radii and 0.7 Å of both atoms' shortest: O–Ca 11.8 per nm² at 2.22–2.81 Å, Zr–N 3.9 per nm² at 2.26 Å", "structure": {"cell_A": [[3.563, 3.563, 0.0], [-3.563, 3.563, 0.0], [0.0, 0.0, 60.48]], "symbols": "Ca N Zn N Ca Ca N Zn N Ca Ca N Zn N Ca Ca N Zn N Ca Ca N Zn N Ca Ca N Zn N Ca Ca N Zn N Ca Ca N Zn N Ca O O Zr Hf O O O O Hf Zr O O O O Zr Hf O O O O Hf Zr O O O O Zr Hf O O O O Hf Zr O O O O Zr Hf O O O O Hf Zr O O", "substrate_atoms": 40, "positions_from_the_learned_potential_A": [[0.0, 0.0, 7.53], [1.78, 1.78, 7.77], [1.78, 1.78, 9.6], [-1.78, 5.34, 11.42], [0.0, 7.13, 11.62], [1.78, 1.78, 13.79], [3.56, 3.56, 14.0], [0.0, 0.0, 15.83], [0.0, 0.0, 17.65], [1.78, 1.78, 17.86], [0.0, 0.0, 20.05], [1.78, 1.78, 20.26], [1.78, 1.78, 22.09], [1.78, 1.78, 23.92], [0.0, 0.0, 24.13], [1.77, 1.78, 26.34], [-3.56, 3.56, 26.82], [0.01, 7.09, 28.64], [-0.02, 7.06, 30.55], [1.75, 1.82, 30.36], [0.0, 3.56, 7.53], [-1.78, 1.78, 7.77], [-1.78, 1.78, 9.6], [-1.78, 1.78, 11.42], [0.0, 3.56, 11.62], [1.78, 5.34, 13.79], [-0.0, 3.56, 14.0], [-0.0, 3.56, 15.83], [0.0, 3.56, 17.65], [-1.78, 1.78, 17.86], [-0.0, 3.56, 20.05], [1.78, 5.34, 20.26], [1.78, 5.34, 22.09], [-1.78, 1.78, 23.92], [0.0, 3.56, 24.13], [-1.78, 1.78, 26.34], [0.01, 3.55, 26.34], [-0.02, 3.61, 28.14], [-0.06, 3.66, 29.9], [-1.72, 1.8, 30.51], [0.31, 4.94, 52.95], [0.13, 1.53, 52.68], [0.35, 6.72, 52.05], [0.26, 3.3, 51.75], [2.17, 3.1, 51.2], [-1.62, 3.62, 50.85], [0.47, 5.12, 50.33], [0.24, 2.14, 49.87], [-1.36, 5.38, 49.41], [-1.57, 2.02, 49.01], [2.3, 3.63, 48.58], [-1.93, 3.9, 48.05], [0.15, 5.28, 47.72], [-0.59, 1.99, 47.06], [3.41, 3.58, 46.74], [-0.4, 3.84, 46.3], [1.56, 3.38, 45.98], [-2.26, 4.16, 45.31], [-0.07, 5.61, 45.07], [-0.32, 2.83, 44.4], [1.63, 2.38, 44.08], [-2.18, 2.63, 43.64], [1.83, 4.23, 43.33], [-2.52, 4.52, 42.65], [-0.42, 5.85, 42.41], [-1.2, 2.58, 41.73], [2.8, 4.18, 41.41], [-1.0, 4.43, 40.97], [0.95, 3.97, 40.65], [0.69, 1.19, 39.98], [-0.68, 6.21, 39.74], [-0.93, 3.42, 39.07], [1.02, 2.97, 38.75], [-2.79, 3.22, 38.31], [1.22, 4.82, 38.0], [0.45, 1.53, 37.33], [2.53, 2.89, 37.02], [-1.78, 3.18, 36.41], [2.21, 4.78, 36.07], [-1.62, 5.01, 35.63], [0.36, 4.56, 35.3], [0.1, 1.76, 34.73], [2.33, 3.15, 34.21], [-1.58, 3.9, 33.69], [0.37, 3.52, 33.47], [-3.34, 3.64, 32.79], [0.91, 5.22, 32.55], [0.43, 2.03, 32.16]], "relaxed_positions_A": [[0.0, 0.0, 7.53], [1.78, 1.78, 7.77], [1.78, 1.78, 9.6], [-1.78, 5.34, 11.42], [0.0, 7.13, 11.62], [1.78, 1.78, 13.79], [3.56, 3.56, 14.0], [0.0, 0.0, 15.83], [0.0, 0.0, 17.65], [1.78, 1.78, 17.86], [0.0, 0.0, 20.05], [1.78, 1.78, 20.26], [1.78, 1.78, 22.09], [1.78, 1.78, 23.92], [0.0, 0.0, 24.13], [1.77, 1.78, 26.34], [-3.56, 3.56, 26.8], [-0.0, 7.09, 28.63], [-0.04, 7.07, 30.55], [1.73, 1.84, 30.36], [0.0, 3.56, 7.53], [-1.78, 1.78, 7.77], [-1.78, 1.78, 9.6], [-1.78, 1.78, 11.42], [0.0, 3.56, 11.62], [1.78, 5.34, 13.79], [0.0, 3.56, 14.0], [0.0, 3.56, 15.83], [0.0, 3.56, 17.65], [-1.78, 1.78, 17.86], [0.0, 3.56, 20.05], [1.78, 5.34, 20.26], [1.78, 5.34, 22.09], [-1.78, 1.78, 23.92], [0.0, 3.56, 24.13], [-1.78, 1.78, 26.35], [0.01, 3.56, 26.36], [-0.04, 3.61, 28.17], [-0.09, 3.65, 29.93], [-1.75, 1.81, 30.5], [0.3, 4.94, 52.96], [0.12, 1.53, 52.68], [0.34, 6.72, 52.06], [0.26, 3.3, 51.76], [2.16, 3.1, 51.21], [-1.62, 3.62, 50.85], [0.46, 5.12, 50.34], [0.23, 2.14, 49.88], [-1.36, 5.38, 49.41], [-1.58, 2.02, 49.02], [2.3, 3.63, 48.59], [-1.94, 3.9, 48.06], [0.14, 5.28, 47.72], [-0.6, 1.99, 47.07], [3.41, 3.58, 46.75], [-0.4, 3.84, 46.31], [1.55, 3.38, 45.99], [-2.26, 4.16, 45.32], [-0.07, 5.61, 45.08], [-0.33, 2.83, 44.41], [1.62, 2.38, 44.09], [-2.18, 2.63, 43.65], [1.82, 4.23, 43.33], [-2.53, 4.52, 42.65], [-0.42, 5.85, 42.41], [-1.21, 2.58, 41.73], [2.8, 4.18, 41.42], [-1.01, 4.43, 40.98], [0.94, 3.97, 40.66], [0.69, 1.19, 39.99], [-0.68, 6.2, 39.75], [-0.94, 3.42, 39.08], [1.02, 2.97, 38.76], [-2.79, 3.22, 38.32], [1.21, 4.82, 38.0], [0.45, 1.53, 37.35], [2.54, 2.88, 37.03], [-1.77, 3.18, 36.41], [2.21, 4.78, 36.07], [-1.62, 5.01, 35.63], [0.36, 4.57, 35.32], [0.11, 1.77, 34.75], [2.34, 3.16, 34.23], [-1.57, 3.89, 33.7], [0.38, 3.53, 33.48], [-3.34, 3.65, 32.78], [0.92, 5.23, 32.56], [0.49, 2.03, 32.18]], "largest_force_eV_per_A": 0.006}, "notes_on_the_results": {"warnings": ["In the slab of HfZrO₄, the elements' potentials have shifted from the bulk's by amounts that differ by 0.29 eV, and their mean places its edges.", "HfZrO₄'s bare levels, and so the dipole, are those of its partly filled plane, and may be far from a real surface's. So may the line-up, where the crystals hardly bond."]}, "run_times": ["structure search with the learned potential PET-MAD and D3 (88 atoms): 184 s on 16 vCPUs (Intel Xeon).", "r²SCAN+rVV10 potentials and edges of a bulk crystal in our DFT code, 2 runs (5 to 12 atoms): 6 to 7 s each on 16 vCPUs (AMD EPYC, Intel Xeon).", "HSE06 band edges of a bulk crystal in our DFT code, 2 runs (5 to 12 atoms): 6 to 9 s each on 16 vCPUs (AMD EPYC).", "r²SCAN+rVV10 relaxation of a slab in our DFT code, 5 runs (40 to 88 atoms): 29 to 233 s each on 16 vCPUs (AMD EPYC).", "r²SCAN+rVV10 single point of a slab in our DFT code, 5 runs (40 to 88 atoms): 14 to 63 s each on 16 vCPUs (AMD EPYC, Intel Xeon)."]}